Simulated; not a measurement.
{"material": "a (111) superlattice of perovskite SrTiO₃ and SrHfO₃, with 1 and 1 planes of cations in turn, stress-free", "wanted": "its energy against competing phases", "series": ["a (111) superlattice of perovskite SrTiO₃ and another oxide, with 1 and 1 planes of cations in turn, stress-free: that oxide changes", "a (hkl) superlattice of perovskite SrTiO₃ and SrHfO₃, with 1 and 1 planes of cations in turn, stress-free: the layers' plane changes", "a (111) superlattice of perovskite SrTiO₃ and SrHfO₃, stress-free: the number of planes of each changes"], "method": "Plane-wave PAW DFT in VASP 6.6.1 (a patched build, r10), at 0 K and without spin, in a neutral periodic cell, Sr₈Ti₄Hf₄O₂₄. It has a cutoff of 600 eV, mostly the GW potentials, a correction for Pulay stress, and 8 k-points, moved a quarter of a step off Γ. The learned potential PET-MAD searched for distortions from 34 shaken starts, and PBEsol relaxed its lowest 2 minima and went on from the lowest. Each functional relaxed the atoms and the lattice itself, and went on downhill wherever a vibration at Γ was unstable, alone or with a strain, whose stiffness was taken from the learned potential. So only distortions with this cell's period were tried. Each other phase has its own search and relaxations, in a cell and on a k-mesh of its own. HSE06's energies are for the r²SCAN+rVV10 structures, as PBEsol's on a fine k-mesh plus the hybrid's change from it on a coarse one.", "definitions": "A formula unit is that of the undoped host, SrTiO₃, with its share of any added or missing atoms. Energies have no zero-point or thermal part, and no surfaces. A cell's framework is the bonds of the cations on Ti's sites, up to 1.3 times each one's mean length. The cell counts as its phase while it keeps most of the ideal framework's bonds, gains few others, and keeps roughly its shape, so it may be tilted, distorted, or rebuilt around a dopant. Coordinations are Hoppe's effective ones. Other compounds of these elements, which weren't tried, may lie lower.", "known_errors": ["These energies have no check against measurements for such oxides.", "No superlattice has a check against measurements.", "In four cases, finer k-meshes moved these energies by up to 1.5 meV per formula unit (6% of that difference), and HSE06's by up to 4 meV (1% of that one).", "The learned potential slightly favours polar forms. Of the first 135 cells that were searched again from another seed, two ended lower, by 1 and 4 meV per formula unit. "], "a_formula_unit_could_split_into": {"perovskite SrTiO₃": 0.5, "perovskite SrHfO₃": 0.5}, "its energy over the compounds into which it could split, in meV per formula unit": {"r²SCAN+rVV10": 61.8, "PBEsol": 64.7, "LDA": 68.6, "HSE06": 59.4, "methods_agree_on_the_sign": "yes"}, "each_phase_in_r²SCAN+rVV10": {"perovskite": {"space_group": "P2_1/c", "a_b_c_A": [3.993, 3.993, 3.979], "volume_per_formula_unit_A3": 63.44, "mean_bond_A_and_coordination": {"Sr": [2.734, 10.0], "Hf": [2.066, 6.0], "Ti": [1.961, 6.0]}, "framework's_bonds": {"ideal": 48, "lost": 0, "new": 0}, "largest_shift_from_an_ideal_site_A": 0.31, "HSE06_gap_eV": 4.39}, "perovskite SrTiO₃": {"space_group": "Cc", "a_b_c_A": [3.899, 3.899, 3.894], "volume_per_formula_unit_A3": 59.2, "mean_bond_A_and_coordination": {"Sr": [2.743, 11.7], "Ti": [1.949, 5.9]}, "framework's_bonds": {"ideal": 24, "lost": 0, "new": 0}, "largest_shift_from_an_ideal_site_A": 0.13, "HSE06_gap_eV": 3.49}, "perovskite SrHfO₃": {"space_group": "Pnma", "a_b_c_A": [4.078, 4.078, 4.071], "volume_per_formula_unit_A3": 67.69, "mean_bond_A_and_coordination": {"Sr": [2.687, 8.2], "Hf": [2.078, 6.0]}, "framework's_bonds": {"ideal": 24, "lost": 0, "new": 0}, "largest_shift_from_an_ideal_site_A": 0.41, "HSE06_gap_eV": 5.86}}, "run_times": ["a search with the learned potential PET-MAD, 3 runs (20 to 40 atoms): 61 to 242 s each on 16 vCPUs (AMD EPYC).", "PBEsol relaxation in VASP, 3 runs (40 atoms): 406 to 780 s each on 32 vCPUs (AMD EPYC, Intel Xeon).", "PBEsol forces on displaced atoms in VASP, 3 runs (40 atoms): 1,147 to 1,786 s each on 32 vCPUs (AMD EPYC).", "r²SCAN+rVV10 relaxation in VASP (40 atoms): 986 s on 32 vCPUs (AMD EPYC).", "PBEsol permittivity and Born charges by perturbation theory in VASP, 2 runs (40 atoms): 1,342 to 2,363 s each on 32 vCPUs (AMD EPYC, Intel Xeon).", "r²SCAN+rVV10 forces on displaced atoms in VASP, 5 runs (40 atoms): 802 to 1,341 s each on 32 vCPUs (AMD EPYC, Intel Xeon).", "r²SCAN+rVV10 relaxation under constant forces in VASP (40 atoms): 1,025 s on 32 vCPUs (AMD EPYC).", "r²SCAN+rVV10 levels on a fine mesh in VASP (40 atoms): 749 s on 32 vCPUs (AMD EPYC).", "PBEsol relaxation under constant forces in VASP (40 atoms): 234 s on 32 vCPUs (Intel Xeon).", "PBEsol levels on a fine mesh in VASP, 2 runs (40 atoms): 799 to 1,053 s each on 32 vCPUs (AMD EPYC).", "LDA relaxation in VASP (40 atoms): 592 s on 32 vCPUs (Intel Xeon).", "LDA forces on displaced atoms in VASP, 3 runs (40 atoms): 250 to 1,085 s each on 32 vCPUs (AMD EPYC).", "LDA permittivity and Born charges by perturbation theory in VASP (40 atoms): 1,584 s on 32 vCPUs (Intel Xeon).", "LDA relaxation under constant forces in VASP (40 atoms): 266 s on 32 vCPUs (AMD EPYC).", "LDA levels on a fine mesh in VASP (40 atoms): 358 s on 32 vCPUs (Intel Xeon).", "HSE06 single point in VASP, 3 runs (20 to 40 atoms): 371 to 1,319 s each on 32 vCPUs (AMD EPYC).", "dielectric-dependent hybrid single point in VASP (40 atoms): 1,723 s on 32 vCPUs (AMD EPYC).", "PBEsol relaxation in VASP, 4 runs (20 atoms): 121 to 316 s each on 16 vCPUs (AMD EPYC, Intel Xeon).", "PBEsol forces on displaced atoms in VASP, 4 runs (20 atoms): 451 to 1,289 s each on 16 vCPUs (AMD EPYC, Intel Xeon).", "r²SCAN+rVV10 relaxation in VASP, 3 runs (20 atoms): 293 to 1,237 s each on 16 vCPUs (AMD EPYC).", "PBEsol permittivity and Born charges by perturbation theory in VASP, 2 runs (20 atoms): 544 to 1,308 s each on 16 vCPUs (AMD EPYC).", "r²SCAN+rVV10 forces on displaced atoms in VASP, 5 runs (20 atoms): 593 to 840 s each on 16 vCPUs (AMD EPYC).", "LDA relaxation in VASP, 2 runs (20 atoms): 301 to 856 s each on 16 vCPUs (AMD EPYC).", "LDA forces on displaced atoms in VASP, 5 runs (20 atoms): 120 to 584 s each on 16 vCPUs (AMD EPYC).", "PBEsol levels on a fine mesh in VASP, 2 runs (20 atoms): 176 to 229 s each on 16 vCPUs (AMD EPYC)."]}